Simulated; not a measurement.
{"material": "I4mm Pb₂ZrTiO₆(100) [perovskite (110)] on Pca2₁ Bi₂MoO₆(100)", "family": "junctions of semiconductors and insulators", "design": {"substrate": "Bi2MoO6", "film": "Pb2ZrTiO6", "fit": 1}, "method": "One abrupt interface between two stoichiometric slabs in vacuum, at 0 K, with the film strained to the substrate. Indices are on the axes of each space group's standard setting. Each crystal was relaxed beforehand in r²SCAN+rVV10 in VASP. The learned potential PET-MAD ranked its faces and endings, and with D3 chose the arrangement, and but for magnetic metals and some other magnets set the film's thinning and inner displacements and each slab's far face, which DFT holds as they are. r²SCAN+rVV10 in our DFT code (PAW, 480 eV, dipole correction) relaxed up to 6 Å on each side of the interface, and the same atoms of each slab alone, for up to three pairs of endings. The values are those of the pair with the highest work of separation less the cost of its two cuts, which is the potential's less what the bare slabs gain in DFT. That pair's bare film is then compared, by its shape, with a table, made once beforehand, of the substrates that this library's calculations relaxed for the same cut of its face. Here the most like of them lies clearly above the lowest in a cell that tiles this one, of those with no more paired anions. So the film is also started from that lowest slab, strained to fit, and relaxed and run in the same way as the search's. It ends 0.29 J/m² lower, so the work of separation, the film's bare levels and the dipole are that film's. The field that carries the film's band edges to the interface in the joined cell is still fitted with the search's own film. Band edges are those of the unstrained bulk crystals in HSE06, plus any spin–orbit shift, lined up by the atoms' potentials in each slab's middle, and followed to the interface along any field there. The spin–orbit shifts of Bi₂MoO₆ and Pb₂ZrTiO₆ are HSE06's own, on that build. They're how far the whole zone's edges move, against the mean potential, when the coupling is turned on.", "check_against_measurements": {"summary": "The valence offsets were compared with published measurements on 103 pairs, whatever face was measured, and the conduction offsets on 40, many of them derived from measured gaps. They were 0.91 and 0.93 eV off (root mean square). Half of the valence offsets were within 0.38 eV, but 19 missed by over 1 eV, and the worst by 3.9 eV. Sorted afterwards, those with a face that is said to be made neutral by a partly filled plane, or with a warning of a field, did no better than predicting no change, and those with a gap of over 6 eV were about 1.2 eV off. The work and the dipole are unchecked. About a fifth of the library was added after this comparison: most of its magnets, ordered alloys and semimetals, every crystal of over 24 atoms, and those with Pr, Nd or a noble gas.", "properties": {"valence offset": {"bar": "missed, with a mean error in a change of 0.92 eV, against a bar of 0.35 and 1.76 for predicting no change", "least_change_taken_as_resolved": "0.95 eV"}, "conduction offset": {"bar": "missed, with a mean error in a change of 0.70 eV, against a bar of 0.35 and 1.42 for predicting no change", "least_change_taken_as_resolved": "0.95 eV"}}}, "known_limit": "Our DFT code often warns that a k-mesh, which is shifted off Γ, lacks the crystal's symmetry. For 107 bulk crystals with that warning, the HSE06 gaps were within 0.1 eV of VASP's. Its effect on the slabs is untested.", "warnings": ["Only those faces of Bi₂MoO₆ that have small cells were tried, so it may have one of lower energy.", "Pb₂ZrTiO₆ is a small ordered cell, which stands for a crystal whose mixed atoms are usually disordered. Its gap and band edges may differ from a random one's by a few tenths of an eV.", "Nothing tests how far the two crystals would react in time, or whether this interface could be grown. Other faces, endings or oxygen contents can give very different values."], "caution": "Some of these results are doubtful; see the notes after them.", "substrate": {"formula": "Bi2MoO6", "space_group": "Pca2_1", "lattice_lengths_A": [5.474, 16.184, 5.473], "face": "(100)", "cells_in_the_ending": 1, "outer_planes_before_relaxing": "O₃, O at 0.6 Å, Bi₂O₂ at 1.4 Å, Bi₂Mo₂ at 1.7 Å (the cut goes through a plane of O₆, and leaves it partly filled, with O₃)", "on_the_relaxed_bare_face": "each element's outermost atom lies at a depth of 0.0 Å for O, 1.0 Å for Bi and 1.2 Å for Mo", "hse06_gap_eV": 3.04, "r2scan_rvv10_gap_without_spin_orbit_coupling_eV": 2.25, "spin_orbit_coupling_included": true, "bare_ionisation_energy_eV": 7.85, "bare_electron_affinity_eV": 4.8}, "film": {"formula": "Pb2ZrTiO6", "space_group": "I4mm", "lattice_lengths_A": [5.683, 5.683, 8.287], "face": "(100)", "cells_in_the_ending": 1, "outer_planes_before_relaxing": "O₂, Pb₂ZrTiO₂ at 1.5 Å, O₄ at 2.9 Å (the cut goes through a plane of O₄, and leaves it partly filled, with O₂)", "on_the_relaxed_bare_face": "each element's outermost atom lies at a depth of 0.0 Å for Pb, 0.5 Å for O, 2.0 Å for Zr and 2.4 Å for Ti", "note": "The lattice lengths are the unstrained crystal's, and the bare levels the strained film's.", "hse06_gap_eV": 3.11, "r2scan_rvv10_gap_without_spin_orbit_coupling_eV": 2.58, "spin_orbit_coupling_included": true, "bare_ionisation_energy_eV": 5.4, "bare_electron_affinity_eV": 2.29}, "fit": "2 cells of Pb₂ZrTiO₆(100) on 1 of Bi₂MoO₆(100), with [010] along [001], in 88.6 Å² and 266 atoms; the film is strained by −2.4% and −3.7% in the plane and +2.5% along its normal", "values": {"valence_offset_eV": 0.39, "conduction_offset_eV": 0.46, "work_of_separation_J_per_m2": 1.6, "shortest_distance_across_A": 1.91, "interface_dipole_eV": -2.05, "alignment": "staggered (type II), with the lower conduction edge in Bi₂MoO₆ and the higher valence edge in Pb₂ZrTiO₆"}, "standard_errors": {}, "definitions": {"valence_offset_eV": "The film's valence edge less the substrate's.", "conduction_offset_eV": "The film's conduction edge less the substrate's.", "work_of_separation_J_per_m2": "The energy to part the interface into two relaxed slabs, with the film still strained.", "shortest_distance_across_A": "The shortest distance between an atom of the substrate and one of the film.", "interface_dipole_eV": "How far joining raises the film's levels against the substrate's, from where a common vacuum level puts them."}, "search": ["the learned potential PET-MAD, with D3's dispersion, relaxed 96 placings of 3 pairs of endings, and has a work of separation of 1.79 J/m² for this one, against its own bare slabs", "Bi₂MoO₆ ends, before relaxing and in one cell of its face, in O₃, O at 0.6 Å, Bi₂O₂ at 1.4 Å, Bi₂Mo₂ at 1.7 Å (the cut goes through a plane of O₆, and leaves it partly filled, with O₃)", "Pb₂ZrTiO₆ ends, before relaxing and in one cell of its face, in O₂, Pb₂ZrTiO₂ at 1.5 Å, O₄ at 2.9 Å (the cut goes through a plane of O₄, and leaves it partly filled, with O₂)", "Pb₂ZrTiO₆'s indices are on its ordered cell's axes, and its (100) is the (110) face of its parent perovskite"], "other_endings": ["with Bi₂MoO₆ ending in another arrangement of the same planes, the search's own cells rank 0.16 J/m² behind in the same DFT, and that pair was taken no further", "with Bi₂MoO₆ ending in O, BiO at 0.8 Å, BiMoO at 1.2 Å, O₅ at 2.4 Å (the cut goes through a plane of O₄, and leaves it partly filled, with O), the search's own cells rank 0.51 J/m² behind in the same DFT, and that pair was taken no further"], "bonding": "shortest distance across 1.91 Å (Ti–O, the film's atom first); contacts within 1.17 times their covalent radii and 0.7 Å of both atoms' shortest: Ti–O 2.3 per nm² at 1.91–1.93 Å, O–Mo 2.3 per nm² at 2.02–2.03 Å, Zr–O 2.3 per nm² at 2.14–2.22 Å, O–Bi 2.3 per nm² at 2.17–2.22 Å, Pb–O 1.1 per nm² at 2.45 Å", "structure": {"cell_A": [[5.473, 0.0, 0.0], [0.0, 16.184, 0.0], [0.0, 0.0, 53.76]], "symbols": "O O O O O O Bi Bi Mo Mo Bi Bi O O O O O O O O O O O O Bi Bi Mo Mo Bi Bi O O O O O O O O O O O O Bi Bi Mo Mo Bi Bi O O O O O O O O O O O O Bi Bi Mo Mo Bi Bi O O O O O O O O O O O O Bi Bi Mo Mo Bi Bi O O O O O O O O O O O O Bi Bi Mo Mo Bi Bi O O O O O O O O O O O O Bi Bi Mo Mo Bi Bi O O O O O O O O Pb Pb Zr Ti O O O O O O Pb Pb Zr Ti O O O O O O Pb Pb Zr Ti O O O O O O Pb Pb Zr Ti O O O O O O Pb Pb Zr Ti O O O O O O Pb Pb Zr Ti O O O O O O Pb Pb Zr Ti O O O O O O Pb Pb Zr Ti O O O O O O Pb Pb Zr Ti O O O O O O Pb Pb Zr Ti O O O O O O Pb Pb Zr Ti O O O O O O Pb Pb Zr Ti O O O O O O Pb Pb Zr Ti O O O O O O Pb Pb Zr Ti O O O O", "substrate_atoms": 126, "positions_from_the_learned_potential_A": [[1.39, 3.94, 7.23], [0.9, 16.09, 7.34], [3.59, 8.0, 7.31], [3.85, 11.9, 7.69], [0.73, 13.33, 7.64], [3.81, 5.18, 7.92], [2.24, 14.82, 8.21], [5.08, 6.89, 8.14], [2.51, 4.05, 8.51], [5.3, 12.09, 8.59], [2.87, 9.38, 8.8], [0.13, 1.26, 8.8], [0.44, 10.42, 8.77], [2.94, 2.34, 8.84], [1.53, 4.75, 9.83], [1.91, 12.65, 9.85], [1.55, 16.08, 9.91], [4.35, 7.99, 9.89], [1.62, 8.06, 10.01], [4.31, 16.15, 9.96], [4.7, 12.69, 10.17], [4.22, 4.33, 10.39], [0.61, 2.37, 10.89], [3.39, 10.49, 10.88], [2.8, 1.18, 11.23], [0.12, 9.24, 11.27], [2.81, 12.21, 11.3], [0.11, 4.09, 11.42], [2.71, 6.74, 11.47], [5.45, 14.88, 11.49], [0.56, 5.87, 11.84], [3.24, 13.93, 11.84], [1.5, 11.82, 12.41], [2.05, 3.77, 12.5], [1.56, 0.03, 12.66], [4.35, 8.11, 12.67], [1.61, 8.12, 12.78], [4.28, 0.02, 12.79], [4.77, 3.78, 12.98], [4.2, 11.85, 13.07], [0.51, 13.89, 13.73], [3.34, 5.83, 13.8], [2.75, 14.92, 13.99], [0.08, 6.83, 14.01], [2.84, 4.06, 14.06], [0.1, 12.13, 14.15], [2.81, 9.36, 14.2], [0.02, 1.27, 14.22], [0.6, 10.36, 14.41], [3.25, 2.29, 14.48], [1.47, 4.33, 15.14], [2.03, 12.4, 15.23], [1.55, 16.16, 15.42], [4.35, 8.06, 15.43], [1.61, 8.06, 15.51], [4.28, 16.16, 15.52], [4.77, 12.4, 15.71], [4.2, 4.33, 15.81], [0.51, 2.29, 16.47], [3.34, 10.36, 16.54], [2.75, 1.27, 16.73], [0.08, 9.36, 16.75], [2.84, 12.13, 16.79], [0.1, 4.06, 16.89], [2.81, 6.83, 16.94], [0.02, 14.92, 16.96], [0.6, 5.83, 17.14], [3.25, 13.89, 17.21], [1.47, 11.85, 17.87], [2.03, 3.78, 17.97], [1.55, 0.02, 18.16], [4.35, 8.12, 18.17], [1.61, 8.12, 18.25], [4.28, 0.02, 18.26], [4.77, 3.78, 18.45], [4.2, 11.85, 18.55], [0.51, 13.89, 19.21], [3.34, 5.83, 19.28], [2.75, 14.92, 19.47], [0.08, 6.83, 19.48], [2.84, 4.06, 19.53], [0.1, 12.13, 19.63], [2.81, 9.36, 19.67], [0.02, 1.27, 19.69], [0.6, 10.36, 19.88], [3.25, 2.29, 19.95], [1.47, 4.33, 20.61], [2.03, 12.4, 20.71], [1.54, 16.15, 20.92], [4.35, 8.08, 20.89], [1.59, 8.07, 20.98], [4.28, 16.16, 21.0], [4.79, 12.41, 21.2], [4.24, 4.32, 21.29], [0.5, 2.27, 21.92], [3.36, 10.36, 22.01], [2.76, 1.22, 22.25], [0.07, 9.38, 22.13], [2.87, 12.15, 22.25], [0.17, 4.02, 22.33], [2.73, 6.73, 22.4], [0.0, 14.91, 22.41], [0.6, 5.88, 22.68], [3.21, 13.92, 22.69], [1.53, 11.84, 23.37], [2.04, 3.79, 23.41], [1.52, 16.14, 23.65], [4.36, 8.15, 23.64], [1.66, 8.07, 23.8], [4.29, 16.13, 23.76], [4.9, 3.71, 23.89], [4.24, 11.89, 23.91], [0.47, 13.89, 24.65], [3.41, 5.75, 24.51], [2.59, 14.75, 24.97], [5.46, 6.72, 24.82], [3.01, 3.91, 24.96], [0.11, 12.07, 25.09], [2.84, 9.36, 24.98], [5.38, 1.18, 25.12], [0.5, 10.28, 25.24], [3.3, 2.12, 25.01], [1.73, 4.12, 26.19], [4.14, 8.13, 26.44], [4.35, 0.04, 26.65], [4.62, 12.23, 26.58], [1.07, 4.08, 46.53], [4.48, 8.2, 46.45], [0.2, 10.24, 45.51], [0.16, 6.32, 45.56], [2.67, 4.21, 45.46], [3.09, 8.22, 45.33], [2.78, 6.25, 45.62], [2.75, 10.12, 45.49], [3.97, 8.1, 43.75], [1.27, 8.08, 44.33], [1.66, 4.16, 43.77], [4.38, 4.06, 44.04], [3.0, 6.34, 42.33], [2.88, 10.54, 42.49], [0.22, 8.27, 42.58], [0.13, 4.23, 42.61], [0.22, 10.25, 42.58], [0.08, 6.08, 42.51], [1.51, 4.01, 41.12], [4.32, 4.0, 41.12], [4.25, 8.05, 41.02], [1.58, 8.05, 41.02], [0.18, 10.52, 39.62], [0.18, 6.51, 39.61], [2.92, 4.27, 39.61], [2.91, 8.31, 39.61], [2.92, 6.21, 39.62], [2.91, 10.12, 39.62], [4.25, 8.05, 38.21], [1.58, 8.05, 38.21], [1.51, 4.0, 38.11], [4.31, 4.0, 38.11], [2.92, 6.47, 36.7], [2.92, 10.56, 36.7], [0.18, 8.31, 36.7], [0.18, 4.27, 36.7], [0.18, 10.25, 36.7], [0.18, 6.07, 36.71], [1.51, 4.01, 35.3], [4.32, 4.0, 35.3], [4.25, 8.05, 35.2], [1.58, 8.05, 35.19], [0.18, 10.52, 33.79], [0.18, 6.51, 33.79], [2.92, 4.27, 33.79], [2.91, 8.31, 33.79], [2.92, 6.21, 33.79], [2.91, 10.12, 33.79], [4.25, 8.05, 32.39], [1.58, 8.05, 32.39], [1.56, 4.0, 32.25], [4.36, 3.94, 32.34], [2.89, 6.43, 30.86], [2.87, 10.54, 30.88], [0.17, 8.33, 30.89], [0.21, 4.23, 30.91], [0.18, 10.26, 30.87], [0.23, 6.06, 30.84], [1.36, 4.06, 29.36], [4.18, 4.01, 29.64], [4.4, 8.08, 29.25], [1.69, 8.07, 29.52], [0.23, 9.87, 27.66], [0.34, 6.26, 28.21], [3.03, 4.16, 27.99], [2.93, 8.12, 27.92], [2.84, 6.16, 28.18], [2.87, 10.07, 27.88], [1.45, 8.0, 26.76], [4.29, 4.16, 26.47], [1.07, 12.17, 46.53], [4.48, 0.11, 46.45], [0.2, 2.14, 45.51], [0.16, 14.41, 45.56], [2.67, 12.3, 45.46], [3.09, 0.13, 45.33], [2.78, 14.34, 45.62], [2.75, 2.03, 45.49], [3.97, 0.01, 43.75], [1.27, 16.18, 44.33], [1.66, 12.25, 43.77], [4.38, 12.16, 44.04], [3.0, 14.43, 42.33], [2.88, 2.45, 42.49], [0.22, 0.18, 42.58], [0.13, 12.33, 42.61], [0.22, 2.16, 42.58], [0.08, 14.17, 42.51], [1.51, 12.1, 41.12], [4.32, 12.1, 41.12], [4.25, 16.14, 41.02], [1.58, 16.14, 41.02], [0.18, 2.42, 39.62], [0.18, 14.6, 39.61], [2.92, 12.36, 39.61], [2.91, 0.22, 39.61], [2.92, 14.3, 39.62], [2.91, 2.03, 39.62], [4.25, 16.15, 38.21], [1.58, 16.14, 38.21], [1.51, 12.1, 38.11], [4.31, 12.1, 38.11], [2.92, 14.56, 36.7], [2.92, 2.47, 36.7], [0.18, 0.22, 36.7], [0.18, 12.36, 36.7], [0.18, 2.16, 36.7], [0.18, 14.17, 36.71], [1.51, 12.1, 35.3], [4.32, 12.1, 35.3], [4.25, 16.14, 35.2], [1.58, 16.14, 35.19], [0.18, 2.42, 33.79], [0.18, 14.6, 33.79], [2.92, 12.36, 33.79], [2.91, 0.22, 33.79], [2.92, 14.3, 33.79], [2.91, 2.03, 33.79], [4.25, 16.15, 32.39], [1.58, 16.14, 32.39], [1.6, 12.1, 32.21], [4.42, 12.07, 32.39], [2.99, 14.31, 30.56], [3.04, 2.27, 30.96], [0.19, 0.05, 30.91], [0.15, 12.27, 30.82], [0.16, 2.1, 30.74], [0.1, 14.14, 30.87], [1.43, 12.11, 29.38], [4.14, 12.15, 29.63], [4.11, 0.04, 29.45], [1.41, 0.02, 29.22], [0.33, 2.15, 28.41], [0.22, 14.58, 27.8], [2.84, 12.22, 27.92], [2.94, 0.19, 27.89], [2.96, 14.27, 28.1], [2.77, 2.04, 28.05], [1.58, 16.04, 26.49], [1.81, 12.36, 26.21]], "relaxed_positions_A": [[1.39, 3.94, 7.23], [0.9, 16.09, 7.34], [3.59, 8.0, 7.31], [3.85, 11.9, 7.69], [0.73, 13.33, 7.64], [3.81, 5.18, 7.92], [2.24, 14.82, 8.21], [5.08, 6.89, 8.14], [2.51, 4.05, 8.51], [5.3, 12.09, 8.59], [2.87, 9.38, 8.8], [0.13, 1.26, 8.8], [0.44, 10.42, 8.77], [2.94, 2.34, 8.84], [1.53, 4.75, 9.83], [1.91, 12.65, 9.85], [1.55, 16.08, 9.91], [4.35, 7.99, 9.89], [1.62, 8.06, 10.01], [4.31, 16.15, 9.96], [4.7, 12.69, 10.17], [4.22, 4.33, 10.39], [0.61, 2.37, 10.89], [3.39, 10.49, 10.88], [2.8, 1.18, 11.23], [0.12, 9.24, 11.27], [2.81, 12.21, 11.3], [0.11, 4.09, 11.42], [2.71, 6.74, 11.47], [5.45, 14.88, 11.49], [0.56, 5.87, 11.84], [3.24, 13.93, 11.84], [1.5, 11.82, 12.41], [2.05, 3.77, 12.5], [1.56, 0.03, 12.66], [4.35, 8.11, 12.67], [1.61, 8.12, 12.78], [4.28, 0.02, 12.79], [4.77, 3.78, 12.98], [4.2, 11.85, 13.07], [0.51, 13.89, 13.73], [3.34, 5.83, 13.8], [2.75, 14.92, 13.99], [0.08, 6.83, 14.01], [2.84, 4.06, 14.06], [0.1, 12.13, 14.15], [2.81, 9.36, 14.2], [0.02, 1.27, 14.22], [0.6, 10.36, 14.41], [3.25, 2.29, 14.48], [1.47, 4.33, 15.14], [2.03, 12.4, 15.23], [1.55, 16.16, 15.42], [4.35, 8.06, 15.43], [1.61, 8.06, 15.51], [4.28, 16.16, 15.52], [4.77, 12.4, 15.71], [4.2, 4.33, 15.81], [0.51, 2.29, 16.47], [3.34, 10.36, 16.54], [2.75, 1.27, 16.73], [0.08, 9.36, 16.75], [2.84, 12.13, 16.79], [0.1, 4.06, 16.89], [2.81, 6.83, 16.94], [0.02, 14.92, 16.96], [0.6, 5.83, 17.14], [3.25, 13.89, 17.21], [1.47, 11.85, 17.87], [2.03, 3.78, 17.97], [1.55, 0.02, 18.16], [4.35, 8.12, 18.17], [1.61, 8.12, 18.25], [4.28, 0.02, 18.26], [4.77, 3.78, 18.45], [4.2, 11.85, 18.55], [0.51, 13.89, 19.21], [3.34, 5.83, 19.28], [2.75, 14.92, 19.47], [0.08, 6.83, 19.48], [2.84, 4.06, 19.53], [0.1, 12.13, 19.63], [2.81, 9.36, 19.67], [0.02, 1.27, 19.69], [0.6, 10.36, 19.88], [3.25, 2.29, 19.95], [1.47, 4.33, 20.61], [2.03, 12.4, 20.71], [1.55, 16.16, 20.89], [4.34, 8.06, 20.9], [1.59, 8.08, 20.98], [4.29, 16.17, 21.0], [4.76, 12.41, 21.18], [4.24, 4.31, 21.26], [0.56, 2.28, 21.93], [3.31, 10.36, 22.01], [2.71, 1.27, 22.22], [0.05, 9.34, 22.2], [2.85, 12.14, 22.26], [0.15, 4.05, 22.34], [2.74, 6.76, 22.42], [-0.02, 14.88, 22.39], [0.56, 5.86, 22.64], [3.23, 13.93, 22.64], [1.5, 11.91, 23.37], [2.04, 3.84, 23.4], [1.5, 16.18, 23.64], [4.29, 8.13, 23.66], [1.58, 8.09, 23.72], [4.29, 16.13, 23.76], [4.84, 3.74, 23.88], [4.26, 11.92, 23.91], [0.45, 13.92, 24.7], [3.37, 5.78, 24.59], [2.62, 14.83, 24.92], [5.35, 6.78, 24.93], [2.96, 3.92, 24.96], [0.11, 12.12, 25.09], [2.69, 9.35, 25.07], [5.38, 1.18, 25.11], [0.54, 10.31, 25.2], [3.28, 2.13, 25.01], [1.68, 4.08, 26.23], [4.29, 8.07, 26.54], [4.35, 0.02, 26.65], [4.58, 12.24, 26.59], [1.09, 4.07, 46.53], [4.5, 8.19, 46.44], [0.22, 10.22, 45.51], [0.18, 6.31, 45.56], [2.69, 4.2, 45.45], [3.11, 8.21, 45.32], [2.8, 6.24, 45.61], [2.77, 10.11, 45.48], [3.99, 8.09, 43.74], [1.29, 8.07, 44.33], [1.68, 4.15, 43.77], [4.4, 4.05, 44.03], [3.02, 6.33, 42.33], [2.9, 10.53, 42.49], [0.24, 8.26, 42.57], [0.15, 4.22, 42.6], [0.25, 10.24, 42.57], [0.1, 6.07, 42.51], [1.53, 4.0, 41.12], [4.34, 3.99, 41.12], [4.27, 8.04, 41.02], [1.6, 8.04, 41.02], [0.2, 10.5, 39.61], [0.2, 6.5, 39.61], [2.94, 4.26, 39.61], [2.94, 8.3, 39.61], [2.94, 6.2, 39.61], [2.93, 10.11, 39.61], [4.27, 8.04, 38.21], [1.6, 8.04, 38.21], [1.53, 3.99, 38.11], [4.33, 3.99, 38.1], [2.94, 6.46, 36.7], [2.94, 10.55, 36.7], [0.2, 8.3, 36.7], [0.2, 4.25, 36.7], [0.2, 10.24, 36.7], [0.2, 6.06, 36.7], [1.53, 4.0, 35.3], [4.34, 3.99, 35.3], [4.27, 8.04, 35.19], [1.6, 8.04, 35.19], [0.2, 10.5, 33.79], [0.2, 6.5, 33.79], [2.94, 4.26, 33.79], [2.94, 8.3, 33.79], [2.94, 6.2, 33.79], [2.93, 10.11, 33.79], [4.27, 8.04, 32.39], [1.6, 8.04, 32.38], [1.6, 4.02, 32.19], [4.43, 3.97, 32.36], [3.04, 6.36, 30.93], [3.01, 10.5, 30.89], [0.23, 8.32, 30.88], [0.22, 4.18, 30.91], [0.13, 10.26, 30.87], [0.16, 6.06, 30.79], [1.27, 4.1, 29.27], [4.12, 4.04, 29.69], [4.18, 8.06, 29.44], [1.47, 8.11, 29.26], [0.25, 9.82, 27.64], [0.36, 6.17, 28.28], [3.02, 4.13, 28.0], [2.98, 8.08, 27.96], [2.78, 6.16, 28.13], [2.94, 10.08, 27.87], [1.62, 8.16, 26.53], [4.28, 4.14, 26.49], [1.09, 12.16, 46.53], [4.5, 0.1, 46.44], [0.22, 2.13, 45.51], [0.18, 14.4, 45.56], [2.69, 12.29, 45.45], [3.11, 0.12, 45.32], [2.8, 14.33, 45.61], [2.77, 2.02, 45.48], [3.99, -0.0, 43.74], [1.29, 16.16, 44.33], [1.68, 12.24, 43.77], [4.4, 12.14, 44.03], [3.02, 14.42, 42.33], [2.9, 2.43, 42.49], [0.24, 0.17, 42.57], [0.15, 12.32, 42.6], [0.25, 2.15, 42.57], [0.1, 14.16, 42.51], [1.53, 12.09, 41.12], [4.34, 12.08, 41.12], [4.27, 16.13, 41.02], [1.6, 16.13, 41.02], [0.2, 2.41, 39.61], [0.2, 14.59, 39.61], [2.94, 12.35, 39.61], [2.94, 0.21, 39.61], [2.94, 14.29, 39.61], [2.93, 2.02, 39.61], [4.27, 16.13, 38.21], [1.6, 16.13, 38.21], [1.53, 12.08, 38.11], [4.33, 12.08, 38.1], [2.94, 14.55, 36.7], [2.94, 2.45, 36.7], [0.2, 0.21, 36.7], [0.2, 12.35, 36.7], [0.2, 2.15, 36.7], [0.2, 14.16, 36.7], [1.53, 12.09, 35.3], [4.34, 12.08, 35.3], [4.27, 16.13, 35.19], [1.6, 16.13, 35.19], [0.2, 2.41, 33.79], [0.2, 14.59, 33.79], [2.94, 12.35, 33.79], [2.94, 0.21, 33.79], [2.94, 14.29, 33.79], [2.93, 2.02, 33.79], [4.27, 16.13, 32.39], [1.6, 16.13, 32.38], [1.58, 12.1, 32.2], [4.39, 12.05, 32.36], [3.06, 14.25, 30.64], [3.07, 2.19, 30.91], [0.22, 0.04, 30.9], [0.22, 12.25, 30.79], [0.2, 2.12, 30.74], [0.09, 14.14, 30.83], [1.43, 12.14, 29.37], [4.11, 12.17, 29.66], [4.08, 0.09, 29.51], [1.35, 0.01, 29.17], [0.34, 2.12, 28.32], [0.27, 14.52, 27.76], [2.88, 12.19, 27.9], [2.95, 0.12, 27.95], [2.96, 14.28, 28.11], [2.74, 2.02, 28.13], [1.62, 16.05, 26.47], [1.75, 12.36, 26.26]], "largest_force_eV_per_A": 0.09}, "notes_on_the_results": {"warnings": ["Bi₂MoO₆'s bare levels, and so the dipole, are those of its partly filled plane, and may be far from a real surface's. So may the line-up, where the crystals hardly bond.", "In the slab of Pb₂ZrTiO₆, the elements' potentials have shifted from the bulk's by amounts that differ by 0.25 eV, and their mean places its edges.", "Pb₂ZrTiO₆'s bare levels, and so the dipole, are those of its partly filled plane, and may be far from a real surface's. So may the line-up, where the crystals hardly bond.", "The joined cell has rearranged, moving an atom of O in Bi₂MoO₆ by 2.7 Å and an atom of O in Pb₂ZrTiO₆ by 2.6 Å, and another search could end elsewhere.", "Alone, the slab of Bi₂MoO₆ has rearranged, moving an atom of O by 2.8 Å. Its bare levels are that slab's, and the work is measured against it.", "Alone, the slab of Pb₂ZrTiO₆ has rearranged, moving an atom of O by 2.9 Å. Its bare levels are that slab's, and the work is measured against it.", "The joined cell is the search's own, and wasn't started again from the lower bare film, so it may not be the lowest. A lower one would have a higher work, and could have another line-up and dipole.", "The comparison with measurements had each search's own bare slabs and joined cell, so it doesn't test a work that is found this way.", "The comparison with measurements had no search of the whole zone, and took every spin–orbit shift from r²SCAN, so it doesn't test how the edges of Bi₂MoO₆ and Pb₂ZrTiO₆ are found here."]}, "run_times": ["structure search with the learned potential PET-MAD and D3 (266 atoms): 1,920 s on 16 vCPUs (AMD EPYC).", "r²SCAN+rVV10 potentials and edges of a bulk crystal in our DFT code, 2 runs (10 to 36 atoms): 7 to 11 s each on 16 vCPUs (AMD EPYC).", "HSE06 band edges of a bulk crystal in our DFT code (36 atoms): 47 s on 60 vCPUs (AMD EPYC).", "HSE06 band edges of a bulk crystal in our DFT code (10 atoms): 39 s on 16 vCPUs (Intel Xeon).", "r²SCAN+rVV10 relaxation of a slab in our DFT code, 5 runs (266 atoms): 799 to 2,785 s each on 60 vCPUs (AMD EPYC, Intel Xeon).", "r²SCAN+rVV10 single point of a slab in our DFT code, 3 runs (266 atoms): 173 to 242 s each on 60 vCPUs (AMD EPYC, Intel Xeon).", "r²SCAN+rVV10 relaxation of a slab in our DFT code, 4 runs (126 to 140 atoms): 172 to 291 s each on 16 vCPUs (AMD EPYC, Intel Xeon).", "r²SCAN+rVV10 single point of a slab in our DFT code, 4 runs (126 to 140 atoms): 63 to 144 s each on 16 vCPUs (AMD EPYC, Intel Xeon).", "r²SCAN+rVV10 relaxation of the film that starts from the table's slab in our DFT code (140 atoms): 442 s on 16 vCPUs (Intel Xeon).", "r²SCAN+rVV10 single point of the film that starts from the table's slab in our DFT code (140 atoms): 140 s on 16 vCPUs (Intel Xeon).", "HSE06 band edges of Bi₂MoO₆, at listed points and over the zone, in our DFT code (36 atoms): 37 s on 16 vCPUs (AMD EPYC).", "HSE06 band edges of Bi₂MoO₆ over the zone, without and with spin–orbit coupling, each started from r²SCAN, in our DFT code (36 atoms): 466 s on 16 vCPUs (Intel Xeon).", "HSE06 band edges of Pb₂ZrTiO₆, at listed points and over the zone, in our DFT code (10 atoms): 21 s on 16 vCPUs (AMD EPYC).", "HSE06 band edges of Pb₂ZrTiO₆ over the zone, without and with spin–orbit coupling, each started from r²SCAN, in our DFT code (10 atoms): 351 s on 16 vCPUs (Intel Xeon)."]}